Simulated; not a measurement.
{"subject": "Diffusion of O along the coincidence interface of Cu(111) with C-terminated 3C-SiC(-1-1-1)", "series": ["Solutes and the host's own atoms diffusing along the coincidence interface of Cu(111) with C-terminated 3C-SiC(-1-1-1), in which the moving element changes", "Diffusion of O along interfaces of Cu (fcc), in which the liner or cap changes"], "method": "Plane-wave PAW r²SCAN, at a cutoff of 540 eV, with no spin–orbit coupling, zero-point energy, tunnelling or entropy. The periodic cell has 163 sites and one defect, 9.1 Å from its images. Its size is fixed, as are the atoms at its second interface, 14.4 Å away through the Cu and 10.3 Å on the other side. The perfect crystal's cell has 108 sites, and meshes that are about as dense. A learned potential proposed the defect's forms and the hops between them, some of several atoms at once, from 4.5 Å into the Cu, where heights are negative, to 1.0 Å beyond the interface. The guest wasn't tried on the sites of the SiC or inside that, where it may lie lower. An optimiser of ours then relaxed on r²SCAN's forces the forms that might be lowest, and the forms and saddles of the lowest routes, aiming at 0.03 eV/Å, on 6 k-points and with a Gaussian smearing of 0.25 eV. Those runs had no spin. Hops in which atoms pass from site to site in a ring round the cell were left out. Each relaxed hop was traced from end to end, in steps that move no atom by more than about 1 Å, so a short one may have no points but its ends and its top. No frequencies were calculated. Each energy is a single point on 34 k-points, with a search for lower electronic states, extrapolated from a smearing of 0.15 eV. There the program solves a few k-points and interpolates to the rest, and the search's trials take a coarser mesh. The other methods are such single points on r²SCAN's deciding structures, on 34 k-points, scaled to their own volume of Cu: PBEsol (510 eV, lengths × 0.9964) and RPBE (510 eV, lengths × 1.0269). Lengths, charges and moments are r²SCAN's. A route is a chain of hops that carries O on without end, at least partly along the named direction, and its migration barrier is its highest point over that defect's lowest form. Each activation energy counts from the lowest state in its own cell, so where the interface binds the mover it can have a higher one than the crystal and still carry more. An activation energy adds the cost of forming that defect from the lowest state of O in the same cell, with the host's atoms taken from or given to the perfect crystal. O was made to travel only as an interstitial.", "known_errors": "In random cases without a gap, a second search, twice as hard and on another potential, changed the easiest direction's value by 0.03 eV on average (2% of the mean value), and by over 0.1 eV in 4 of 32, and the other direction's by 0.02 eV on average (1% of the mean value), and by over 0.1 eV in 3 of 32. In tests, mostly of metals' grain boundaries, a new search in a cell of about twice the area changed the easiest direction's value by 0.15 eV on average (8% of the mean value), and by over 0.1 eV in 7 of 12, and the other direction's by 0.13 eV on average (6% of the mean value), and by over 0.1 eV in 3 of 11. One ordered boundary or interface at 0 K isn't a real one, which is more disordered and has many routes.", "lab_check": "This sort missed its lab check, of activation energies along wires' interfaces. Differences between liners or caps were off by 0.39 eV, or 128% of their measured size. Real liners and caps are often amorphous, and ours are crystals.", "clean_interface": {"method": "r²SCAN", "surface_cells_of_wire_and_partner": [13, 9], "angle_between_their_shortest_lattice_vectors_deg": 13.9, "wire_strain_percent": 0, "partner_principal_strains_percent": [-1.4, -1.4], "wire_thickness_A": 14.4, "partner_thickness_A": 10.3, "wire_atoms_in_a_full_layer": 13, "wire_atoms_added_at_the_interface": 0, "wires_outer_layers": [{"atoms": 13, "spacing_from_the_partners_first_layer_A": 1.86}], "pairs_across_the_interface": {"Cu-C": {"shortest_A": 1.98, "within_2.5_A": {"pairs_per_nm2": 26.4, "mean_A": 2.25}}, "Cu-Si": {"shortest_A": 2.51, "within_2.92_A": {"pairs_per_nm2": 16.7, "mean_A": 2.69}}}, "work_of_separation_J_m2": 3.07, "work_of_parting_one_layer_within_the_wire_J_m2": 3.39, "found_by": "learned potentials' searches over translations and the number of the wire's atoms, with the lowest forms relaxed in r²SCAN. The orientation and termination were chosen, and the interface was kept sharp."}, "in_the_perfect_crystal": [{"defect": "O on a site", "searched": {"PET-MAD": {"starts": 5, "forms": 1}, "r²SCAN": {"forms": 1}}, "forms": [{"form": "A", "O": {"neighbours_A": {"Cu": [2.0, 2.0, 2.0, 2.0]}, "next_atom_beyond_those_A": 2.66, "Voronoi_volume_A3": 10.8, "from_the_nearest_Cu_site_A": 0.98, "Bader_charge_e": -1.06}, "over_the_lowest_form_eV": {"r²SCAN": 0.0}}], "lowest_form_over_the_lowest_state_of_O_here_eV": {"r²SCAN": 0.28, "PBEsol": 0.25, "RPBE": 0.21}}, {"defect": "O as an interstitial", "searched": {"PET-MAD": {"starts": 23, "forms": 2, "paths": 8}, "r²SCAN": {"forms": 2, "paths": 1}}, "forms": [{"form": "A", "O": {"neighbours_A": {"Cu": [1.96, 1.96, 1.96, 1.97, 1.97, 1.97]}, "next_atom_beyond_those_A": 3.13, "Voronoi_volume_A3": 7.6, "Bader_charge_e": -1.17}, "over_the_lowest_form_eV": {"r²SCAN": 0.0}}, {"form": "B", "O": {"neighbours_A": {"Cu": [1.85, 1.85, 1.85, 1.85]}, "next_atom_beyond_those_A": 2.99, "Voronoi_volume_A3": 9.1, "Bader_charge_e": -1.09}, "over_the_lowest_form_eV": {"r²SCAN": 0.46}}], "lowest_form_over_the_lowest_state_of_O_here_eV": {"r²SCAN": 0.0, "PBEsol": 0.0, "RPBE": 0.0}, "main_hops": [{"hop": 1, "between_forms": ["A", "B"], "atoms_that_move_A": [["O", 1.54]], "O_at_the_top": {"neighbours_A": {"Cu": [1.84, 1.84, 1.85, 2.1]}, "next_atom_beyond_those_A": 2.49, "Voronoi_volume_A3": 8.6, "Bader_charge_e": -1.1}, "top_over_its_two_ends_eV": {"r²SCAN": [0.59, 0.14]}, "top_over_the_lowest_form_eV": {"r²SCAN": 0.59}}], "lowest_route_in_any_direction": {"hops_in_a_repeat": 2, "repeat_A": 2.53, "highest_hop": 1, "migration_barrier_eV": {"r²SCAN": 0.59, "PBEsol": 0.57, "RPBE": 0.47}}}], "at_the_interface": [{"defect": "O on a site", "searched": {"PET-MAD": {"starts": 26, "forms": 13}, "r²SCAN": {"forms": 5}}, "forms": [{"form": "A", "O": {"height_A": -0.43, "neighbours_A": {"C": [1.45]}, "next_atom_beyond_those_A": 1.97, "Voronoi_volume_A3": 11.0, "from_the_nearest_Cu_site_A": 0.94, "Bader_charge_e": -1.07}, "over_the_lowest_form_eV": {"r²SCAN": 0.0}}], "lowest_form_over_the_lowest_state_of_O_here_eV": {"r²SCAN": 0.0, "PBEsol": 0.0, "RPBE": 0.0}}, {"defect": "O as an interstitial", "searched": {"PET-MAD": {"starts": 136, "forms": 41, "paths": 580}, "r²SCAN": {"forms": 12, "paths": 12, "further_tops_looked_at": 6}}, "forms": [{"form": "A", "O": {"height_A": -0.28, "neighbours_A": {"C": [1.44], "Cu": [1.9, 1.9, 1.9]}, "next_atom_beyond_those_A": 2.62, "Voronoi_volume_A3": 8.3, "Bader_charge_e": -1.14}, "over_the_lowest_form_eV": {"r²SCAN": 0.0}}, {"form": "B", "O": {"height_A": -2.01, "neighbours_A": {"Cu": [1.92, 1.95, 1.95, 1.96, 1.96, 2.01]}, "next_atom_beyond_those_A": 3.04, "Voronoi_volume_A3": 7.5, "Bader_charge_e": -1.18}, "over_the_lowest_form_eV": {"r²SCAN": 0.58}}, {"form": "C", "O": {"height_A": -1.88, "neighbours_A": {"Cu": [1.91, 1.93, 1.97, 2.04, 2.05, 2.06]}, "next_atom_beyond_those_A": 2.72, "Voronoi_volume_A3": 7.9, "Bader_charge_e": -1.16}, "over_the_lowest_form_eV": {"r²SCAN": 0.76}}, {"form": "D", "O": {"height_A": -1.93, "neighbours_A": {"Cu": [1.93, 1.94, 1.96, 1.99, 2.0, 2.03]}, "next_atom_beyond_those_A": 2.92, "Voronoi_volume_A3": 7.7, "Bader_charge_e": -1.17}, "over_the_lowest_form_eV": {"r²SCAN": 0.87}}, {"form": "E", "O": {"height_A": -2.39, "neighbours_A": {"Cu": [1.78, 1.83, 1.85, 1.91]}, "next_atom_beyond_those_A": 2.69, "Voronoi_volume_A3": 8.8, "Bader_charge_e": -1.1}, "over_the_lowest_form_eV": {"r²SCAN": 0.87}}, {"form": "F", "O": {"height_A": -2.3, "neighbours_A": {"Cu": [1.81, 1.85, 1.85, 1.96]}, "next_atom_beyond_those_A": 2.5, "Voronoi_volume_A3": 8.8, "Bader_charge_e": -1.11}, "over_the_lowest_form_eV": {"r²SCAN": 1.01}}], "lowest_form_over_the_lowest_state_of_O_here_eV": {"r²SCAN": 0.29, "PBEsol": 0.32, "RPBE": 0.2}, "main_hops": [{"hop": 1, "between_forms": ["C", "F"], "atoms_that_move_A": [["O", 1.26]], "O_at_the_top": {"height_A": -2.16, "neighbours_A": {"Cu": [1.81, 1.87, 1.87]}, "next_atom_beyond_those_A": 2.16, "Voronoi_volume_A3": 8.5, "Bader_charge_e": -1.12}, "top_over_its_two_ends_eV": {"r²SCAN": [0.26, 0.01]}, "top_over_the_lowest_form_eV": {"r²SCAN": 1.02}}, {"hop": 2, "between_forms": ["E", "B"], "atoms_that_move_A": [["O", 1.64]], "O_at_the_top": {"height_A": -2.25, "neighbours_A": {"Cu": [1.79, 1.83, 1.89]}, "next_atom_beyond_those_A": 2.2, "Voronoi_volume_A3": 8.3, "Bader_charge_e": -1.12}, "top_over_its_two_ends_eV": {"r²SCAN": [0.21, 0.5]}, "top_over_the_lowest_form_eV": {"r²SCAN": 1.08}}, {"hop": 3, "between_forms": ["D", "B"], "atoms_that_move_A": [["O", 2.52]], "O_at_the_top": {"height_A": -2.24, "neighbours_A": {"Cu": [1.8, 1.84, 1.88]}, "next_atom_beyond_those_A": 2.25, "Voronoi_volume_A3": 8.4, "Bader_charge_e": -1.12}, "top_over_its_two_ends_eV": {"r²SCAN": [0.32, 0.61]}, "top_over_the_lowest_form_eV": {"r²SCAN": 1.19}}, {"hop": 4, "between_forms": ["D", "F"], "atoms_that_move_A": [["O", 1.34], ["Cu", 0.98]], "O_at_the_top": {"height_A": -2.42, "neighbours_A": {"Cu": [1.84, 1.85, 1.86, 1.86]}, "next_atom_beyond_those_A": 2.84, "Voronoi_volume_A3": 9.1, "Bader_charge_e": -1.09}, "top_over_its_two_ends_eV": {"r²SCAN": [0.33, 0.19]}, "top_over_the_lowest_form_eV": {"r²SCAN": 1.2}}], "lowest_route_along_[-101]": {"hops_in_a_repeat": 9, "repeat_A": {"[-101]": 6.32, "[1-21]": 6.57}, "highest_hop": 4, "migration_barrier_eV": {"r²SCAN": 1.2, "PBEsol": 1.32, "RPBE": 1.14}}, "lowest_route_along_[1-21]": {"hops_in_a_repeat": 9, "repeat_A": {"[-101]": 6.32, "[1-21]": 6.57}, "highest_hop": 4, "migration_barrier_eV": {"r²SCAN": 1.2, "PBEsol": 1.32, "RPBE": 1.14}}}], "result": {"in the perfect crystal": {"carried_in_r²SCAN_by": "O as an interstitial", "activation_energy_eV": {"r²SCAN": 0.59, "PBEsol": 0.57, "RPBE": 0.47}}, "along [-101]": {"carried_in_r²SCAN_by": "O as an interstitial", "activation_energy_eV": {"r²SCAN": 1.49, "PBEsol": 1.63, "RPBE": 1.34}}, "along [1-21]": {"carried_in_r²SCAN_by": "O as an interstitial", "activation_energy_eV": {"r²SCAN": 1.49, "PBEsol": 1.63, "RPBE": 1.34}}, "segregation_energy_eV_negative_if_bound": {"r²SCAN": -1.03, "PBEsol": -1.13, "RPBE": -1.12}, "easiest_top_over_the_lowest_state_in_the_perfect_crystal_eV": {"r²SCAN": 0.46, "PBEsol": 0.5, "RPBE": 0.22}, "easiest_direction_less_the_perfect_crystal_eV": {"r²SCAN": 0.9, "PBEsol": 1.06, "RPBE": 0.88}, "agreement": "The methods agree on the sign. In r²SCAN, PBEsol and RPBE the activation energy is higher along the interface. They span 0.18 eV, or 17% of the largest.", "with_the_segregation_energy_counted": {"about": "That difference plus the segregation energy is the change in the activation energy of the flux of O, while it's dilute and in equilibrium with the perfect crystal. A strongly bound one soon fills its sites, and then gains less.", "easiest_direction_less_the_perfect_crystal_eV": {"r²SCAN": -0.13, "PBEsol": -0.07, "RPBE": -0.24}, "agreement": "The methods agree on the sign. In r²SCAN, PBEsol and RPBE that flux has a lower activation energy along the interface. They span 0.17 eV, or 71% of the largest."}, "log10_rates": {"about": "The common logarithm of (kT/h) exp(−E/kT), per second, with that activation energy as E. The prefactor is assumed, and entropies and correlation are left out, so it may be off by a few powers of ten.", "at_100_C": {"easiest direction": {"r²SCAN": -7.2, "PBEsol": -9.1, "RPBE": -5.2, "spread": 3.9}, "perfect crystal": {"r²SCAN": 4.9, "PBEsol": 5.2, "RPBE": 6.5, "spread": 1.6}}, "at_400_C": {"easiest direction": {"r²SCAN": 2.0, "PBEsol": 0.9, "RPBE": 3.1, "spread": 2.2}, "perfect crystal": {"r²SCAN": 8.7, "PBEsol": 8.9, "RPBE": 9.6, "spread": 0.9}}}}, "structures": {"of": "O as an interstitial, at the interface, relaxed in r²SCAN", "cell_A": [[8.8487, 2.1895, 0.0], [-6.3205, 6.5684, 0.0], [0.0, 0.0, 24.6943]], "interface_at_z_A": 12.35, "symbols": "Cu Cu Cu Cu Cu Cu Cu Cu Cu Cu Cu Cu Cu C C C C C C C C C Si Si Si Si Si Si Si Si Si Cu Cu Cu Cu Cu Cu Cu Cu Cu Cu Cu Cu Cu Cu Cu Cu Cu Cu Cu Cu Cu Cu Cu Cu Cu Cu Cu Cu Cu Cu Cu Cu Cu Cu Cu Cu Cu Cu Cu Cu Cu Cu Cu Cu Cu Cu Cu Cu Cu Cu Cu Cu Cu Cu Cu Cu Cu Cu Cu Cu Cu Cu Cu Cu Cu Cu Cu Cu Cu Cu Cu Cu Cu Cu Cu Cu Cu Cu C C C C C C C C C Si Si Si Si Si Si Si Si Si C C C C C C C C C Si Si Si Si Si Si Si Si Si C C C C C C C C C Si Si Si Si Si Si Si Si Si O", "lowest_form_A": [[5.08, 4.35, 23.7], [3.79, 6.54, 23.66], [0.0, 0.0, 23.53], [-1.2, 2.2, 23.7], [-2.51, 4.33, 23.79], [-3.81, 6.51, 23.7], [1.3, 2.2, 23.66], [0.04, 4.42, 23.79], [-1.32, 6.58, 23.79], [3.76, 2.18, 23.7], [2.54, 4.41, 23.7], [1.23, 6.62, 23.7], [6.3, 2.21, 23.66], [4.63, 6.55, 20.83], [0.0, 0.0, 20.83], [1.68, 5.85, 20.83], [-2.1, 2.19, 20.83], [5.89, 1.47, 20.83], [-1.26, 5.11, 20.84], [3.79, 3.65, 20.83], [-3.38, 7.29, 20.83], [0.86, 2.93, 20.83], [-2.52, 3.89, 21.5], [-4.64, 6.06, 21.48], [3.36, 5.35, 21.5], [-0.4, 1.71, 21.48], [1.25, 7.56, 21.48], [0.43, 4.63, 21.5], [5.48, 3.18, 21.5], [-1.69, 6.81, 21.5], [2.54, 2.43, 21.5], [6.33, 3.66, 1.08], [5.04, 5.83, 1.09], [-5.07, 5.83, 1.04], [0.02, 1.45, 1.04], [-1.25, 3.65, 1.1], [-2.54, 5.83, 1.1], [2.54, 1.45, 1.08], [1.28, 3.64, 1.09], [-0.0, 5.86, 1.1], [5.06, 1.48, 1.09], [3.79, 3.65, 1.09], [2.51, 5.84, 1.08], [1.26, 8.05, 1.04], [7.6, 2.92, 3.11], [-2.52, 2.92, 3.13], [-3.8, 5.11, 3.13], [1.26, 0.72, 3.11], [0.01, 2.91, 3.13], [-1.26, 5.11, 3.13], [-2.52, 7.3, 3.13], [2.54, 2.91, 3.14], [1.27, 5.11, 3.13], [0.01, 7.31, 3.13], [5.07, 2.93, 3.14], [3.78, 5.11, 3.14], [2.52, 7.31, 3.11], [-2.52, 4.38, 5.17], [-3.79, 6.56, 5.18], [1.27, 2.18, 5.18], [0.01, 4.38, 5.17], [-1.26, 6.57, 5.17], [3.8, 2.19, 5.18], [2.53, 4.38, 5.18], [1.27, 6.58, 5.18], [6.33, 2.19, 5.18], [5.06, 4.38, 5.18], [3.79, 6.57, 5.18], [0.0, 0.0, 5.19], [-1.25, 2.18, 5.18], [-1.24, 3.65, 7.21], [-2.53, 5.82, 7.21], [2.53, 1.45, 7.22], [1.27, 3.65, 7.22], [-0.0, 5.85, 7.21], [5.07, 1.45, 7.22], [3.8, 3.65, 7.22], [2.53, 5.84, 7.22], [1.27, 8.03, 7.25], [6.34, 3.65, 7.22], [5.07, 5.84, 7.22], [-5.05, 5.84, 7.25], [0.01, 1.46, 7.25], [0.02, 2.92, 9.31], [-1.25, 5.11, 9.28], [-2.51, 7.24, 9.23], [2.53, 2.91, 9.25], [1.23, 5.13, 9.22], [0.01, 7.31, 9.31], [5.08, 2.91, 9.25], [3.8, 5.12, 9.25], [2.54, 7.3, 9.32], [7.59, 2.92, 9.32], [-2.47, 2.95, 9.23], [-3.79, 5.1, 9.31], [1.27, 0.73, 9.32], [1.22, 2.26, 11.39], [-0.07, 4.37, 11.39], [-1.2, 6.51, 11.39], [3.79, 1.96, 11.21], [2.34, 4.51, 11.2], [1.3, 6.58, 11.38], [6.3, 2.12, 11.39], [5.28, 4.49, 11.21], [3.88, 6.58, 11.39], [0.01, 0.0, 11.35], [-1.26, 2.16, 11.38], [-2.49, 4.46, 11.39], [-3.81, 6.59, 11.38], [-0.42, 8.03, 13.28], [3.8, 3.65, 13.5], [2.96, 0.75, 13.27], [1.7, 5.83, 13.27], [0.84, 2.92, 13.28], [0.0, 0.0, 13.34], [-1.26, 5.11, 13.21], [6.73, 4.37, 13.27], [-4.21, 4.38, 13.28], [1.27, 7.54, 13.88], [5.53, 3.14, 13.96], [-1.69, 6.82, 13.87], [3.37, 5.41, 13.96], [2.49, 2.4, 13.96], [-4.63, 6.09, 13.88], [0.43, 4.63, 13.87], [-0.42, 1.7, 13.88], [-2.52, 3.89, 13.87], [5.49, 3.16, 15.84], [3.37, 5.37, 15.84], [2.52, 2.43, 15.84], [1.27, 7.54, 15.8], [0.42, 4.62, 15.78], [-0.42, 1.71, 15.8], [-1.68, 6.81, 15.78], [-2.52, 3.9, 15.78], [-4.63, 6.09, 15.8], [7.18, 2.67, 16.43], [5.07, 4.87, 16.43], [4.22, 1.94, 16.43], [2.95, 7.07, 16.43], [2.1, 4.14, 16.43], [1.26, 1.21, 16.43], [0.0, 6.33, 16.42], [-0.84, 3.41, 16.42], [-2.95, 5.6, 16.42], [5.06, 4.87, 18.32], [2.95, 7.06, 18.32], [2.11, 4.14, 18.32], [7.17, 2.68, 18.32], [-0.0, 6.33, 18.31], [-0.84, 3.41, 18.31], [4.21, 1.94, 18.32], [-2.95, 5.59, 18.31], [1.26, 1.22, 18.32], [-2.1, 2.19, 18.94], [4.64, 6.57, 18.94], [3.8, 3.65, 18.94], [0.0, 0.0, 18.94], [1.68, 5.85, 18.94], [0.85, 2.92, 18.94], [5.9, 1.46, 18.94], [-1.26, 5.11, 18.94], [-3.37, 7.29, 18.94], [-5.05, 1.46, 12.07]], "top_of_the_easiest_route_A": [[5.08, 4.35, 23.7], [3.79, 6.54, 23.66], [0.0, 0.0, 23.53], [-1.2, 2.2, 23.7], [-2.51, 4.33, 23.79], [-3.81, 6.51, 23.7], [1.3, 2.2, 23.66], [0.04, 4.42, 23.79], [-1.32, 6.58, 23.79], [3.76, 2.18, 23.7], [2.54, 4.41, 23.7], [1.23, 6.62, 23.7], [6.3, 2.21, 23.66], [4.63, 6.55, 20.83], [0.0, 0.0, 20.83], [1.68, 5.85, 20.83], [-2.1, 2.19, 20.83], [5.89, 1.47, 20.83], [-1.26, 5.11, 20.84], [3.79, 3.65, 20.83], [-3.38, 7.29, 20.83], [0.86, 2.93, 20.83], [-2.52, 3.89, 21.5], [-4.64, 6.06, 21.48], [3.36, 5.35, 21.5], [-0.4, 1.71, 21.48], [1.25, 7.56, 21.48], [0.43, 4.63, 21.5], [5.48, 3.18, 21.5], [-1.69, 6.81, 21.5], [2.54, 2.43, 21.5], [6.31, 3.69, 1.08], [5.02, 5.85, 1.1], [-5.08, 5.85, 1.03], [0.01, 1.47, 1.04], [-1.26, 3.67, 1.11], [-2.55, 5.85, 1.11], [2.53, 1.47, 1.08], [1.27, 3.66, 1.1], [-0.01, 5.87, 1.11], [5.05, 1.5, 1.1], [3.78, 3.67, 1.1], [2.5, 5.86, 1.08], [1.25, 8.07, 1.03], [7.56, 2.96, 3.1], [-2.56, 2.96, 3.14], [-3.83, 5.15, 3.13], [1.25, 0.77, 3.11], [-0.01, 2.94, 3.14], [-1.28, 5.14, 3.14], [-2.54, 7.34, 3.14], [2.52, 2.95, 3.15], [1.25, 5.14, 3.14], [-0.01, 7.35, 3.12], [5.04, 2.97, 3.14], [3.76, 5.15, 3.14], [2.5, 7.35, 3.1], [-2.57, 4.44, 5.18], [-3.82, 6.64, 5.18], [1.24, 2.24, 5.2], [-0.02, 4.42, 5.18], [-1.28, 6.62, 5.18], [3.78, 2.24, 5.21], [2.5, 4.43, 5.21], [1.26, 6.63, 5.17], [6.29, 2.23, 5.16], [5.01, 4.44, 5.19], [3.75, 6.64, 5.18], [-0.04, 0.07, 5.16], [-1.3, 2.24, 5.17], [-1.31, 3.72, 7.2], [-2.57, 5.93, 7.21], [2.49, 1.54, 7.26], [1.23, 3.72, 7.27], [0.02, 5.92, 7.2], [5.02, 1.5, 7.26], [3.76, 3.71, 7.28], [2.51, 5.91, 7.26], [1.23, 8.1, 7.22], [6.27, 3.66, 7.19], [4.99, 5.92, 7.22], [-5.13, 5.95, 7.2], [-0.06, 1.55, 7.24], [-0.08, 3.02, 9.31], [-1.12, 5.35, 9.2], [-2.58, 7.42, 9.33], [2.46, 3.01, 9.36], [1.26, 5.17, 9.35], [0.0, 7.41, 9.32], [4.97, 2.94, 9.34], [3.72, 5.18, 9.35], [2.45, 7.38, 9.31], [7.54, 2.97, 9.32], [-2.63, 2.75, 9.18], [-4.03, 5.35, 9.24], [1.17, 0.9, 9.32], [1.06, 2.41, 11.38], [-0.16, 4.53, 11.45], [-1.3, 6.73, 11.43], [3.68, 2.33, 11.47], [2.45, 4.52, 11.49], [1.25, 6.62, 11.39], [6.26, 2.2, 11.39], [4.95, 4.41, 11.48], [3.76, 6.72, 11.42], [-0.05, 0.1, 11.35], [-1.46, 2.24, 11.38], [-2.7, 4.61, 11.78], [-3.87, 6.84, 11.39], [-0.4, 8.0, 13.28], [3.81, 3.64, 13.25], [2.98, 0.73, 13.3], [1.71, 5.81, 13.27], [0.85, 2.91, 13.32], [0.02, -0.02, 13.33], [-1.25, 5.09, 13.3], [6.75, 4.36, 13.31], [-4.17, 4.38, 13.32], [1.29, 7.52, 13.88], [5.49, 3.14, 13.88], [-1.67, 6.8, 13.91], [3.4, 5.34, 13.88], [2.54, 2.43, 13.89], [-4.61, 6.08, 13.9], [0.44, 4.61, 13.9], [-0.41, 1.68, 13.89], [-2.5, 3.86, 13.97], [5.48, 3.15, 15.79], [3.39, 5.34, 15.79], [2.54, 2.43, 15.8], [1.27, 7.52, 15.8], [0.43, 4.62, 15.8], [-0.41, 1.7, 15.8], [-1.67, 6.8, 15.81], [-2.51, 3.88, 15.84], [-4.62, 6.08, 15.81], [7.18, 2.66, 16.41], [5.07, 4.85, 16.43], [4.22, 1.94, 16.42], [2.96, 7.05, 16.41], [2.12, 4.13, 16.42], [1.27, 1.21, 16.42], [0.01, 6.32, 16.43], [-0.82, 3.39, 16.44], [-2.94, 5.59, 16.44], [5.06, 4.86, 18.32], [2.96, 7.05, 18.31], [2.12, 4.14, 18.31], [7.17, 2.67, 18.31], [0.0, 6.32, 18.32], [-0.83, 3.4, 18.33], [4.22, 1.94, 18.32], [-2.94, 5.59, 18.32], [1.27, 1.21, 18.32], [-2.09, 2.18, 18.94], [4.64, 6.56, 18.94], [3.8, 3.64, 18.94], [0.01, -0.0, 18.93], [1.69, 5.84, 18.94], [0.86, 2.92, 18.94], [5.9, 1.46, 18.94], [-1.26, 5.11, 18.95], [-3.37, 7.29, 18.94], [-2.56, 4.43, 9.93]]}, "run_times": ["search for forms and paths on the learned potential PET-MAD, 14 runs (108 to 164 atoms): 3 to 1,061 s each on 8 vCPUs (AMD EPYC, Intel Xeon).", "search for forms and paths on the learned potential PET-MAD (164 atoms): 7,335 s on 16 vCPUs (AMD EPYC).", "force constants on the learned potential PET-MAD, from which DFT's optimiser starts, 20 runs (163 to 164 atoms): 46 to 179 s each on 8 vCPUs (AMD EPYC, Intel Xeon).", "r²SCAN relaxations of forms, paths and saddles in the DFT code, 5 runs (163 to 164 atoms): 491 to 871 s each on 16 vCPUs (AMD EPYC, AMD EPYC 9755, Intel Xeon).", "r²SCAN single point, with a search for lower electronic states, in the DFT code, 3 runs (108 to 163 atoms): 441 to 1,244 s each on 16 vCPUs (AMD EPYC, Intel Xeon 6975P-C).", "PBEsol stresses of the perfect crystal, for its lattice, in the DFT code (1 atoms): 4 s on 16 vCPUs (AMD EPYC).", "PBEsol single point, with a search for lower electronic states, in the DFT code, 7 runs (108 to 164 atoms): 23 to 38 s each on one H100.", "RPBE stresses of the perfect crystal, for its lattice, in the DFT code (1 atoms): 5 s on 16 vCPUs (AMD EPYC).", "RPBE single point, with a search for lower electronic states, in the DFT code, 7 runs (108 to 164 atoms): 26 to 48 s each on one H100.", "r²SCAN relaxations of forms, paths and saddles in the DFT code, 19 runs (164 atoms): 11 to 63 s each on one H100.", "r²SCAN single point, with a search for lower electronic states, in the DFT code, 14 runs (108 to 164 atoms): 37 to 70 s each on one H100.", "PBEsol single point, with a search for lower electronic states, in the DFT code, 2 runs (108 to 163 atoms): 281 to 791 s each on 16 vCPUs (AMD EPYC, AMD EPYC 9755).", "RPBE single point, with a search for lower electronic states, in the DFT code, 2 runs (108 to 163 atoms): 298 to 791 s each on 16 vCPUs (AMD EPYC, AMD EPYC 9755).", "r²SCAN relaxations of forms, paths and saddles in the DFT code, 4 runs (108 to 109 atoms): 211 to 590 s each on 8 vCPUs (AMD EPYC, Intel Xeon)."]}